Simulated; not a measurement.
{"series": "Local modes of S_Si–O_i in silicon, by charge", "what_changes": "the charge", "about": "These values are gathered from the members' own records, and the series may have further members that aren't given here. A pair of members is compared in the methods that have both. The methods disagree on it if two put it in opposite orders, each by more than any stated margin, and it's otherwise too close to tell if one is within that margin. Signs are counted likewise. A percentage is null where the mean size is within the margin. Agreement between methods doesn't show that they're right.", "quantities": [{"quantity": "the harmonic wavenumber of the highest local vibrational mode of the defect's light atoms and their neighbours, in cm⁻¹", "methods_and_checks": ["Plane-wave PAW DFT in VASP, by finite displacements, in cells of 64 to 224 sites. Each method relaxes the defect itself, on one fixed lattice. A mode counts as local only outside the host's phonon bands, so a defect with none may still vibrate faster than one whose mode lies in a gap between them. Another method's value is for the mode that is highest in r²SCAN, though it may not be that method's own highest. It's r²SCAN's value times their ratio, which may be from a smaller cell or fewer k-points. A small v is a vacancy. For modes of heavier atoms, r²SCAN passed a check against 45 measured lines in semiconductors, with none in an oxide. It found no mode for one. Its harmonic values of the rest were 2.0% off on average and 9% at worst, and its changes between defects in one host were 8% off, with the right sign in 269 of the 270 that were over 3%. HSE06 was about 2% off, and PBEsol and RPBE 3 to 4% too low."], "members": [{"member": "0", "note": "In r²SCAN it lies 78% above the host's phonon bands. The light atom with the largest share is O (79%), which is nearest to Si at 1.65 Å and Si at 1.70 Å.", "r²SCAN": 926.0, "HSE06": 932.0, "PBEsol": 905.0, "RPBE": 888.0}, {"member": "+1", "note": "In r²SCAN it lies 112% above the host's phonon bands. The light atom with the largest share is O (79%), which is nearest to Si at 1.60 Å and Si at 1.64 Å.", "r²SCAN": 1102.0, "HSE06": 1116.0}, {"member": "+2", "note": "In r²SCAN it lies 114% above the host's phonon bands. The light atom with the largest share is O (79%), which is nearest to Si at 1.60 Å and Si at 1.64 Å.", "r²SCAN": 1110.0, "HSE06": 1129.0, "PBEsol": 1060.0, "RPBE": 1062.0}], "agreement": {"margin": 10.0, "all methods": {"on_each_member's_sign": {"agree": 3, "disagree": 0}, "on_each_pair's_order": {"agree": 2, "disagree": 0, "too_close_to_tell": 1}}, "HSE06 against r²SCAN": {"on_each_member's_sign": {"agree": 3, "disagree": 0}, "on_each_pair's_order": {"agree": 2, "disagree": 0, "too_close_to_tell": 1}, "mean_difference": 13.0, "mean_absolute_difference_as_percent_of_the_mean_size": 1.2, "mean_absolute_difference_in_changes_between_members_as_percent_of_their_mean_size": 7.1}, "PBEsol against r²SCAN": {"on_each_member's_sign": {"agree": 2, "disagree": 0}, "on_each_pair's_order": {"agree": 1, "disagree": 0}, "mean_difference": -35.5, "mean_absolute_difference_as_percent_of_the_mean_size": 3.5, "mean_absolute_difference_in_changes_between_members_as_percent_of_their_mean_size": 15.8}, "RPBE against r²SCAN": {"on_each_member's_sign": {"agree": 2, "disagree": 0}, "on_each_pair's_order": {"agree": 1, "disagree": 0}, "mean_difference": -43.0, "mean_absolute_difference_as_percent_of_the_mean_size": 4.2, "mean_absolute_difference_in_changes_between_members_as_percent_of_their_mean_size": 5.4}}}]}